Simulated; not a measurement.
{"formula": "Li2HfCl6", "space_group": "P-31c", "property": "orbital make-up of the electronic states", "method": {"name": "r²SCAN+rVV10, with Löwdin's projections of the states", "program": "our DFT code", "known_error": "In our tests on 61 crystals, our DFT code and VASP agreed within 0.05 eV on a centre and 1 point on a share nine times in ten, but another choice of orbitals often changes a share by 10 to 60% of itself, and typically moves a centre by 0.1 eV, or by 0.3 for an early metal's d and 0.7 for a metal's p."}, "notes": ["Our DFT code projects the states on free atoms' orbitals, made orthogonal by Löwdin's method, and our own script averages over energy, so counts and shares are approximate.", "A shell's centre is the mean energy of the middle 80% of its filled states, over all its element's atoms, and its marks are the means around their 10% and 90% points. Its count includes its share of the bonds, so a formally empty shell has one too.", "Energies are from the valence-band top, and states are counted down to −17 eV. A shell may have gaps between its marks, so its centre is a mean and needn't be a level. Weight in a distant band can pull a mark far out, and the centre too.", "The shares of the highest filled and the lowest empty state are means over any states that are degenerate with them. Those within 0.3 eV can differ, since a flatter band nearby can outweigh that state.", "The rest of the states lies in shells that aren't named, such as most elements' outer s, or in no orbital, as between the atoms. Most metals' empty p shells aren't projected on, so their neighbours' counts and shares take in part of that weight.", "These states are calculated without spin–orbit coupling, which would split Hf 5d.", "The remaining notes are on the crystal's structure and ground state.", "The gap of a halide in r²SCAN+rVV10 is typically 25 to 35% too narrow, by our tests."], "caution": "The crystal's structure or ground state is in some doubt; see the notes after the results.", "values": {"filled_shells": {"Hf 5d": {"electrons_per_atom": 2.4, "centre_eV": null, "lower_mark_eV": null, "upper_mark_eV": -1.6}, "Cl 3p": {"electrons_per_atom": 5.5, "centre_eV": -1.46, "lower_mark_eV": -2.9, "upper_mark_eV": -0.3}}, "shares_within_0.3_eV_of_the_valence_band_top_percent": {"Cl 3p": 99, "the rest": 1}, "shares_within_0.3_eV_of_the_conduction_band_bottom_percent": {"Hf 5d": 77, "Cl 3p": 17, "the rest": 6}, "shares_of_the_highest_filled_state_percent": {"Cl 3p": 99, "the rest": 1}, "shares_of_the_lowest_empty_state_percent": {"Hf 5d": 78, "Cl 3p": 14, "the rest": 9}}, "structure": {"cell": {"a": 6.286, "c": 11.657}, "sites": [["Li", "2a", 0, 0, 0.25], ["Li", "2c", "1/3", "2/3", 0.25], ["Hf", "2d", "2/3", "1/3", 0.25], ["Cl", "12i", 0.0117, 0.3446, 0.6308]], "relaxed_in": "r²SCAN+rVV10", "starting_structure": "a guess, made by putting other elements into another crystal's structure, and relaxing or resizing it with learned potentials"}, "ground_state": {"method": "r²SCAN+rVV10", "program": "our DFT code", "energy_above_hull_meV_per_atom": 0, "magnetic_order": "none"}, "notes_on_the_results": {"notes": ["Part of Hf 5d lies far down, among the s bands, which pull its lower mark down to −13.6 eV, and can pull its centre too, which comes out at −3.64 eV, so neither is given as a value.", "The remaining notes are on the crystal's structure and ground state.", "Learned potentials relaxed some other structures of this formula and put them higher, and DFT didn't calculate them, so one may still be lower."]}, "run_times": {"this_property": ["Our DFT code, r²SCAN+rVV10 single point with density of states (18 atoms, 75 k-points, 500-point k-mesh for the density of states): 29 s on 16 vCPUs (Intel Xeon)."]}}